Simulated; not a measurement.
{"formula": "Ra3In2O5Cl2", "space_group": "I4/mmm", "property": "effective masses", "method": {"name": "r²SCAN without spin–orbit coupling or phonons, as the bare bands' conductivity masses, averaged over each edge's carriers at 300 K", "program": "The DFT code and BoltzTraP2 26.3.1", "known_error": "In our tests against HSE06 with spin–orbit coupling, r²SCAN's mean masses were 8% off for the electrons of 12 semiconductors and 13% off for the holes of nine, which were mostly too light."}, "notes": ["A carrier's mass is the harmonic mean over directions.", "The distance to the next band is the least at one k-point, among the states within 0.1 eV of the edge.", "Values are capped at 50 mₑ. A heavier mass is only rough, and the interpolation's noise can make it far too light.", "Coordinates of k are in the reciprocal axes of the conventional cell.", "The remaining notes are on the crystal's structure and ground state.", "Nearly all the compounds of Ra from which the hull is built are copies of like elements' compounds, so a missing competing phase is likelier than usual.", "The gap of an oxide of Zn, Cd, In or tetravalent Sn in r²SCAN is often half the real one."], "caution": "Some of these results are doubtful; see the notes after them.", "structure": {"cell": {"a": 4.305, "c": 25.809}, "sites": [["Ra", "2a", 0, 0, 0], ["Ra", "4e", 0, 0, 0.1603], ["In", "4e", 0, 0, 0.4197], ["O", "2b", 0, 0, 0.5], ["O", "8g", 0, 0.5, 0.0913], ["Cl", "4e", 0, 0, 0.2954]], "relaxed_in": "r²SCAN", "starting_structure": "a guess, made by putting other elements into another crystal's structure, with its cell estimated from like compounds, by learned potentials and a fit to DFT's volumes"}, "values": {"electron_mass_mₑ": 0.29, "electron_masses_by_direction_mₑ": {"in the ab plane": 0.23, "along c": 0.55}, "electron_density_of_states_mass_mₑ": 0.3, "effective_density_of_conduction_states_at_300_K_per_cm3": 4.1e+18, "conduction_bottom_at": "Γ", "distance_to_the_next_conduction_band_eV": 1.06, "hole_mass_mₑ": 0.93, "hole_masses_by_direction_mₑ": {"in the ab plane": 0.62, "along c": "over 50"}, "hole_density_of_states_mass_mₑ": 2.4, "effective_density_of_valence_states_at_300_K_per_cm3": 9.6e+19, "valence_top_at": "zone-boundary point k = (0.5, 0.5, 0)", "distance_to_the_next_valence_band_eV": 0.0}, "ground_state": {"method": "r²SCAN", "program": "dft", "energy_above_hull_meV_per_atom": 0, "magnetic_order": "none"}, "notes_on_the_results": {"notes": ["Holes, whose edge lies at the zone-boundary point k = (0.5, 0.5, 0): 0.62 mₑ in the ab plane and over 15000 along c, with a harmonic mean of 0.93. Their density-of-states mass, with all bands and valleys, is 2.44 mₑ. Two bands meet at the edge, to within 5 meV.", "HSE06 puts the valence top at zone-boundary point k = (0.5, 0.5, 0.5), so the holes' masses may differ from these."]}, "run_times": {"this_property": ["r²SCAN single point with band energies, 3 runs (12 atoms, 49 k-points): from 17 s (bands at 1 k-point) to 43 s (bands at 54 k-points) on 4 vCPUs (Intel Xeon), summing to 83 s.", "r²SCAN single point with band energies, 4 runs (12 atoms, 49 k-points): from 6 s (bands at 102 k-points) to 41 s (bands at 320 k-points) on 16 vCPUs, summing to 93 s.", "BoltzTraP2, band interpolation and Boltzmann transport (12 atoms, 5 bands, 272 irreducible k-points): 7 s on 4 vCPUs (Intel Xeon).", "Together these used 31 vCPU-minutes."]}}